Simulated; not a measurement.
{"material": "amorphous Si₆₉Y₃₁ oxynitride with 30% N", "family": "silicate, aluminate and oxynitride glasses", "design": {"Al": 0, "Mg": 0, "Sr": 0, "La": 0, "Y": 31, "Sc": 0, "Ta": 0, "Ti": 0, "nitrogen": 30}, "nominal_atomic_percent": {"Si": 26.49, "Y": 11.9, "O": 43.12, "N": 18.48}, "method": "One small cell of this glass, which a learned potential quenched from the melt. r²SCAN in the DFT code relaxed the atoms without spin, in a cell whose volume the potential had set, and HSE06 was run on the result. A gap lies between a cell's highest filled and lowest empty levels at Γ, so tail and defect states count. The formation energy is from the elements' crystals and O₂ and N₂ molecules, with no correction. The quench is many orders of magnitude faster than any real melt's, and the glass has no hydrogen or pores, so a deposited film may be denser or lighter. This composition may crystallise, unmix or lose nitrogen when it is really melted.", "check_against_measurements": "None of these values has been checked against measurements.", "atoms_in_the_cell": {"N": 14, "O": 34, "Si": 20, "Y": 10}, "shows_crystalline_order": false, "formation_energy_ev_per_atom": -2.608, "r2scan_gap_ev": 3.762, "hse06_gap_ev": 4.607, "relaxation": {"converged": true, "steps": 7, "energy_change_ev": -0.127, "largest_force_left_ev_per_angstrom": 0.049}, "structure_from_the_learned_potential": {"cubic_cell_side_angstrom": 10.071, "positions_angstrom": {"N": [[3.499, 9.164, 8.219], [1.625, 1.508, 3.649], [3.486, 6.507, 6.463], [8.663, 8.176, 5.898], [5.84, 3.853, 5.451], [1.985, 8.605, 0.598], [0.449, 4.204, 0.197], [7.088, 6.599, 7.025], [0.739, 8.887, 4.459], [1.22, 8.119, 7.184], [7.925, 6.254, 4.173], [3.343, 9.274, 3.658], [8.321, 5.451, 1.53], [4.482, 3.59, 2.911]], "O": [[1.926, 4.178, 7.966], [1.9, 2.108, 9.672], [9.272, 1.825, 1.501], [9.612, 5.447, 6.249], [6.928, 9.554, 7.715], [9.867, 0.301, 6.605], [4.366, 1.184, 1.895], [0.831, 3.094, 5.712], [6.748, 2.412, 2.157], [5.627, 5.933, 2.255], [9.918, 2.314, 8.202], [4.965, 3.284, 0.285], [4.91, 1.365, 4.462], [3.488, 6.035, 3.694], [8.783, 3.575, 3.51], [9.78, 9.594, 9.51], [4.745, 2.159, 7.378], [9.894, 6.92, 9.892], [0.455, 5.632, 3.324], [3.161, 5.304, 1.192], [9.882, 8.406, 1.948], [5.937, 8.516, 5.595], [2.455, 0.78, 5.894], [5.957, 9.518, 2.828], [7.342, 2.342, 7.266], [5.865, 4.459, 8.062], [8.378, 5.033, 8.909], [6.309, 6.261, 9.79], [6.775, 0.214, 0.379], [3.208, 3.338, 5.173], [7.179, 7.904, 1.513], [4.719, 8.512, 0.654], [3.22, 6.882, 9.039], [8.317, 1.048, 3.902]], "Si": [[8.448, 6.418, 5.787], [8.926, 5.264, 3.183], [9.369, 5.395, 0.118], [4.724, 3.06, 4.511], [6.101, 9.132, 1.209], [0.933, 3.293, 8.933], [4.574, 0.243, 3.229], [3.389, 8.377, 9.789], [5.945, 3.165, 7.001], [7.142, 8.337, 6.703], [0.308, 8.39, 0.388], [8.255, 2.182, 2.699], [2.818, 7.636, 7.5], [0.176, 8.837, 6.085], [6.971, 5.622, 8.431], [2.02, 2.221, 5.11], [4.143, 5.203, 2.444], [6.867, 6.31, 1.277], [5.201, 2.602, 1.687], [1.983, 10.026, 4.283]], "Y": [[1.836, 7.481, 2.775], [5.259, 6.304, 5.186], [8.961, 2.218, 5.813], [8.435, 8.794, 3.495], [1.415, 0.315, 8.28], [8.132, 0.943, 9.022], [4.769, 0.154, 6.688], [3.744, 4.667, 9.206], [1.673, 5.201, 5.919], [1.219, 2.62, 1.659]]}}, "structure_relaxed_by_dft": {"cubic_cell_side_angstrom": 10.071, "positions_angstrom": {"N": [[3.492, 9.176, 8.248], [1.633, 1.492, 3.627], [3.463, 6.52, 6.483], [8.659, 8.179, 5.882], [5.819, 3.89, 5.442], [1.961, 8.633, 0.619], [0.464, 4.185, 0.215], [7.114, 6.611, 7.03], [0.75, 8.872, 4.464], [1.229, 8.183, 7.207], [7.978, 6.253, 4.166], [3.352, 9.262, 3.678], [8.357, 5.485, 1.515], [4.472, 3.588, 2.897]], "O": [[1.948, 4.166, 7.983], [1.91, 2.107, 9.689], [9.186, 1.769, 1.449], [9.625, 5.47, 6.272], [6.939, 9.586, 7.712], [9.854, 0.294, 6.594], [4.356, 1.175, 1.88], [0.823, 3.087, 5.692], [6.73, 2.426, 2.142], [5.671, 5.902, 2.249], [9.946, 2.293, 8.208], [4.949, 3.265, 0.263], [4.895, 1.373, 4.464], [3.537, 6.034, 3.69], [8.83, 3.56, 3.44], [9.741, 9.584, 9.54], [4.765, 2.172, 7.368], [9.942, 6.905, 9.856], [0.488, 5.616, 3.332], [3.221, 5.39, 1.184], [9.872, 8.332, 1.95], [5.924, 8.515, 5.637], [2.439, 0.774, 5.882], [5.949, 9.531, 2.838], [7.355, 2.393, 7.263], [5.875, 4.478, 8.055], [8.394, 5.013, 8.904], [6.322, 6.256, 9.785], [6.706, 0.209, 0.365], [3.204, 3.324, 5.179], [7.165, 7.92, 1.497], [4.684, 8.481, 0.693], [3.171, 6.903, 9.049], [8.29, 1.059, 3.897]], "Si": [[8.462, 6.419, 5.782], [8.957, 5.259, 3.161], [9.396, 5.392, 0.104], [4.714, 3.069, 4.501], [6.07, 9.131, 1.225], [0.951, 3.279, 8.947], [4.556, 0.259, 3.23], [3.364, 8.389, 9.808], [5.952, 3.191, 6.987], [7.154, 8.354, 6.714], [0.291, 8.374, 0.39], [8.225, 2.174, 2.686], [2.806, 7.653, 7.522], [0.175, 8.83, 6.082], [6.992, 5.625, 8.427], [2.012, 2.216, 5.085], [4.179, 5.206, 2.441], [6.889, 6.314, 1.271], [5.178, 2.597, 1.668], [1.987, 10.022, 4.291]], "Y": [[1.865, 7.447, 2.766], [5.215, 6.353, 5.215], [8.968, 2.184, 5.807], [8.467, 8.761, 3.499], [1.383, 0.303, 8.265], [8.131, 0.966, 9.076], [4.759, 0.156, 6.72], [3.76, 4.706, 9.223], [1.664, 5.18, 5.944], [1.151, 2.529, 1.64]]}}, "run_times": ["a learned potential's quench at 7 K/ps in LAMMPS, 4 melts to a run, 4 runs (401 atoms): 4,231 to 4,460 s each on 4 vCPUs (AMD EPYC).", "a learned potential's quench of 6 small cells in LAMMPS (81 atoms): 267 s on 4 vCPUs (AMD EPYC).", "r²SCAN relaxation, 6 runs (78 to 81 atoms): 23 to 100 s each on 16 vCPUs (AMD EPYC, Intel Xeon).", "r²SCAN single point, 6 runs (78 to 81 atoms): 8 to 28 s each on 16 vCPUs (AMD EPYC, Intel Xeon).", "HSE06 single point, 6 runs (78 to 81 atoms): 14 to 50 s each on 16 vCPUs (AMD EPYC, Intel Xeon)."]}